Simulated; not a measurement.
{"series": "Mo clusters on monolayer WS₂", "what_changes": "the number of atoms", "about": "These values are gathered from the members' own records, and the series may have further members that aren't given here. A pair of members is compared in the methods that have both. The methods disagree on it if two put it in opposite orders, each by more than any stated margin, and it's otherwise too close to tell if one is within that margin. Signs are counted likewise. A percentage is null where the mean size is within the margin. Agreement between methods doesn't show that they're right.", "quantities": [{"quantity": "heaped less flat, for the whole cluster (positive if flat is lower), in eV", "methods_and_checks": ["Slab DFT in our DFT code, on the lowest flat and heaped clusters that a search with learned potentials and DFT found. Each semilocal method relaxed those, and any hybrid's or VASP's values are single points. A positive binding is a gain. One that breaks or much stretches a bond of the slab counts as reacted, and is used only where no other was found, or where most clusters react. A cluster is heaped if an atom sits on top of others, or stands over 1.2 Å above one and clearly further from the slab, so an upright one counts. Any other is called flat, and can be tilted, puckered or even three-dimensional. Either may be a saddle. This method missed our own marks against measurements. In r²SCAN+rVV10, dimers' binding on metals had a median error of 47% (0.09 eV; always guessing the measured median gives 34%), too strong in 6 of 14, with the right sign in 10 of 11 changes over 0.1 eV. Lone atoms' binding, nearly all on metals, had a median error of 26% (0.53 eV; always guessing the measured median gives 15%), too strong in 21 of 26, with the right sign in 48 of 62 changes over 0.1 eV. Whether the flat cluster of six is the lower gave the observed wetting in 50 of 59 pairs, and wrongly said 'wets' in 9 and 'does not wet' in 0, while guessing that metals alone are wetted gets 50. No nitride, silica or passivated face was among these. The search can miss a form's lowest cluster, and the slab, its mesh or a sheet's cell can be too small. A search of twice the effort from another seed, on 25 random pairs whose surface mostly stays intact, ended over 0.1 eV lower for 8 of 129 structures and as much higher for 1 (by at most 1.2 eV, or 11% of that one's binding against free atoms). It found 6 forms that the first hadn't, and missed 3. With a denser mesh (and a metal one layer thicker) or a wider sheet, the binding per atom of 12 clusters of four against free atoms moved by at most 0.09 eV (2%). Heaped less flat moved by at most 0.11 eV (10% of its mean size), but for one case whose new search missed the lowest heap, by 2.0 eV."], "members": [{"member": "2 atoms", "note": "In rev-vdW-DF2 its lone adatom is another, from a wider search. Its own record lists doubts.", "r²SCAN+rVV10": 0.17, "PBEsol": 0.31, "rev-vdW-DF2": 0.28, "HSE06+D3(BJ)": 0.23}, {"member": "3 atoms", "note": "Its flat form's atoms differ in height by 1.0 Å, so that form isn't a level layer. In rev-vdW-DF2 its lone adatom is another, from a wider search. Its own record lists doubts.", "r²SCAN+rVV10": -0.02, "PBEsol": 0.1, "rev-vdW-DF2": -0.04}, {"member": "4 atoms", "note": "Its flat form's atoms differ in height by 0.9 Å, so that form isn't a level layer. In rev-vdW-DF2 its lone adatom is another, from a wider search. Its own record lists doubts.", "r²SCAN+rVV10": -0.62, "PBEsol": -0.71, "rev-vdW-DF2": -0.56, "HSE06+D3(BJ)": -0.19}, {"member": "5 atoms", "note": "A reacted structure lies 1.9 eV lower in r²SCAN+rVV10. In rev-vdW-DF2 its lone adatom is another, from a wider search. Its own record lists doubts.", "r²SCAN+rVV10": -1.75, "PBEsol": -2.11, "rev-vdW-DF2": -1.62}, {"member": "6 atoms", "note": "In rev-vdW-DF2 its lone adatom is another, from a wider search. Its own record lists doubts.", "r²SCAN+rVV10": -2.44, "rev-vdW-DF2": -2.36, "HSE06+D3(BJ)": -1.73}]}, {"quantity": "binding of the last atom, against a lone adatom, in eV", "methods_and_checks": ["Slab DFT in our DFT code, on the lowest flat and heaped clusters that a search with learned potentials and DFT found. Each semilocal method relaxed those, and any hybrid's or VASP's values are single points. A positive binding is a gain. One that breaks or much stretches a bond of the slab counts as reacted, and is used only where no other was found, or where most clusters react. A cluster is heaped if an atom sits on top of others, or stands over 1.2 Å above one and clearly further from the slab, so an upright one counts. Any other is called flat, and can be tilted, puckered or even three-dimensional. Either may be a saddle. This method missed our own marks against measurements. In r²SCAN+rVV10, dimers' binding on metals had a median error of 47% (0.09 eV; always guessing the measured median gives 34%), too strong in 6 of 14, with the right sign in 10 of 11 changes over 0.1 eV. Lone atoms' binding, nearly all on metals, had a median error of 26% (0.53 eV; always guessing the measured median gives 15%), too strong in 21 of 26, with the right sign in 48 of 62 changes over 0.1 eV. Whether the flat cluster of six is the lower gave the observed wetting in 50 of 59 pairs, and wrongly said 'wets' in 9 and 'does not wet' in 0, while guessing that metals alone are wetted gets 50. No nitride, silica or passivated face was among these. The search can miss a form's lowest cluster, and the slab, its mesh or a sheet's cell can be too small. A search of twice the effort from another seed, on 25 random pairs whose surface mostly stays intact, ended over 0.1 eV lower for 8 of 129 structures and as much higher for 1 (by at most 1.2 eV, or 11% of that one's binding against free atoms). It found 6 forms that the first hadn't, and missed 3. With a denser mesh (and a metal one layer thicker) or a wider sheet, the binding per atom of 12 clusters of four against free atoms moved by at most 0.09 eV (2%). Heaped less flat moved by at most 0.11 eV (10% of its mean size), but for one case whose new search missed the lowest heap, by 2.0 eV."], "members": [{"member": "2 atoms", "note": "In rev-vdW-DF2 its lone adatom is another, from a wider search. Its own record lists doubts.", "r²SCAN+rVV10": 2.19, "HSE06+D3(BJ)": 1.98}, {"member": "3 atoms", "note": "Its flat form's atoms differ in height by 1.0 Å, so that form isn't a level layer. In rev-vdW-DF2 its lone adatom is another, from a wider search. Its own record lists doubts.", "r²SCAN+rVV10": 2.29}, {"member": "4 atoms", "note": "Its flat form's atoms differ in height by 0.9 Å, so that form isn't a level layer. In rev-vdW-DF2 its lone adatom is another, from a wider search. Its own record lists doubts.", "r²SCAN+rVV10": 3.34}, {"member": "5 atoms", "note": "A reacted structure lies 1.9 eV lower in r²SCAN+rVV10. In rev-vdW-DF2 its lone adatom is another, from a wider search. Its own record lists doubts.", "r²SCAN+rVV10": 3.18}, {"member": "6 atoms", "note": "In rev-vdW-DF2 its lone adatom is another, from a wider search. Its own record lists doubts.", "r²SCAN+rVV10": 3.91}]}, {"quantity": "energy per atom over the bulk metal, in eV", "methods_and_checks": ["Slab DFT in our DFT code, on the lowest flat and heaped clusters that a search with learned potentials and DFT found. Each semilocal method relaxed those, and any hybrid's or VASP's values are single points. A positive binding is a gain. One that breaks or much stretches a bond of the slab counts as reacted, and is used only where no other was found, or where most clusters react. A cluster is heaped if an atom sits on top of others, or stands over 1.2 Å above one and clearly further from the slab, so an upright one counts. Any other is called flat, and can be tilted, puckered or even three-dimensional. Either may be a saddle. This method missed our own marks against measurements. In r²SCAN+rVV10, dimers' binding on metals had a median error of 47% (0.09 eV; always guessing the measured median gives 34%), too strong in 6 of 14, with the right sign in 10 of 11 changes over 0.1 eV. Lone atoms' binding, nearly all on metals, had a median error of 26% (0.53 eV; always guessing the measured median gives 15%), too strong in 21 of 26, with the right sign in 48 of 62 changes over 0.1 eV. Whether the flat cluster of six is the lower gave the observed wetting in 50 of 59 pairs, and wrongly said 'wets' in 9 and 'does not wet' in 0, while guessing that metals alone are wetted gets 50. No nitride, silica or passivated face was among these. The search can miss a form's lowest cluster, and the slab, its mesh or a sheet's cell can be too small. A search of twice the effort from another seed, on 25 random pairs whose surface mostly stays intact, ended over 0.1 eV lower for 8 of 129 structures and as much higher for 1 (by at most 1.2 eV, or 11% of that one's binding against free atoms). It found 6 forms that the first hadn't, and missed 3. With a denser mesh (and a metal one layer thicker) or a wider sheet, the binding per atom of 12 clusters of four against free atoms moved by at most 0.09 eV (2%). Heaped less flat moved by at most 0.11 eV (10% of its mean size), but for one case whose new search missed the lowest heap, by 2.0 eV."], "members": [{"member": "2 atoms", "note": "In rev-vdW-DF2 its lone adatom is another, from a wider search. Its own record lists doubts.", "r²SCAN+rVV10": 4.08, "PBEsol": 4.16, "rev-vdW-DF2": 3.91}, {"member": "3 atoms", "note": "Its flat form's atoms differ in height by 1.0 Å, so that form isn't a level layer. In rev-vdW-DF2 its lone adatom is another, from a wider search. Its own record lists doubts.", "r²SCAN+rVV10": 3.68, "PBEsol": 3.62, "rev-vdW-DF2": 3.5}, {"member": "4 atoms", "note": "Its flat form's atoms differ in height by 0.9 Å, so that form isn't a level layer. In rev-vdW-DF2 its lone adatom is another, from a wider search. Its own record lists doubts.", "r²SCAN+rVV10": 3.22, "PBEsol": 3.13, "rev-vdW-DF2": 3.07}, {"member": "5 atoms", "note": "A reacted structure lies 1.9 eV lower in r²SCAN+rVV10. In rev-vdW-DF2 its lone adatom is another, from a wider search. Its own record lists doubts.", "r²SCAN+rVV10": 2.98, "PBEsol": 2.86, "rev-vdW-DF2": 2.8}, {"member": "6 atoms", "note": "In rev-vdW-DF2 its lone adatom is another, from a wider search. Its own record lists doubts.", "r²SCAN+rVV10": 2.69, "PBEsol": 2.58, "rev-vdW-DF2": 2.53}], "agreement": {"margin": 0.04, "all methods": {"on_each_member's_sign": {"agree": 5, "disagree": 0}, "on_each_pair's_order": {"agree": 10, "disagree": 0}}, "PBEsol against r²SCAN+rVV10": {"on_each_member's_sign": {"agree": 5, "disagree": 0}, "on_each_pair's_order": {"agree": 10, "disagree": 0}, "mean_difference": -0.06, "mean_absolute_difference_as_percent_of_the_mean_size": 2.8, "mean_absolute_difference_in_changes_between_members_as_percent_of_their_mean_size": 12.9}, "rev-vdW-DF2 against r²SCAN+rVV10": {"on_each_member's_sign": {"agree": 5, "disagree": 0}, "on_each_pair's_order": {"agree": 10, "disagree": 0}, "mean_difference": -0.168, "mean_absolute_difference_as_percent_of_the_mean_size": 5.0, "mean_absolute_difference_in_changes_between_members_as_percent_of_their_mean_size": 2.3}}}]}